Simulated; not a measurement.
{"formula": "KSr2IO6", "space_group": "P2_1/c", "property": "Bader charges", "method": {"name": "r²SCAN, with Bader's analysis of the density", "program": "our DFT code", "known_error": "In our tests on over 100 crystals, our DFT code's and VASP's mean charges of an element differed by 0.01 e in the median, and by about 0.3 e at most, in perchlorates, where our DFT code's match a calculation with all the electrons."}, "notes": ["A Bader charge is not an oxidation state: in a salt it's usually smaller, and in an alloy it also counts how the atoms share the space.", "Our own script averages the atoms' charges, and gives any maximum of the density on a bond between two like atoms of a non-metal or metalloid to those atoms.", "The values leave out spin–orbit coupling.", "The remaining notes are on the crystal's structure and ground state.", "The gap in r²SCAN is typically 20 to 30% too narrow, by our tests."], "caution": "The crystal's structure or ground state is in some doubt; see the notes after the results.", "structure": {"cell": {"a": 5.86, "b": 6.222, "c": 10.137, "beta": 124.03}, "sites": [["K", "2a", 0, 0, 0], ["Sr", "4e", 0.2243, 0.0523, 0.7418], ["I", "2d", 0.5, 0, 0.5], ["O", "4e", 0.1979, 0.1632, 0.4615], ["O", "4e", 0.2688, 0.7454, 0.9171], ["O", "4e", 0.4103, 0.0709, 0.2954]], "relaxed_in": "r²SCAN", "starting_structure": "a guess, made by putting other elements into another crystal's structure, and relaxing or resizing it with learned potentials"}, "values": {"mean_charges_e": {"K": 0.84, "Sr": 1.65, "I": 3.63, "O": -1.3}, "mean_basin_volumes_Å3": {"K": 17.4, "Sr": 17.5, "I": 8.4, "O": 15.4}}, "ground_state": {"method": "r²SCAN", "program": "our DFT code", "energy_above_hull_meV_per_atom": 0, "magnetic_order": "none"}, "notes_on_the_results": {"notes": ["The remaining notes are on the crystal's structure and ground state.", "Learned potentials relaxed some other structures of this formula and put them higher, and DFT didn't calculate them, so one may still be lower."]}, "run_times": {"this_property": ["Our DFT code, r²SCAN single point with Bader charges (20 atoms, 126 k-points): 8 s on 16 vCPUs (AMD EPYC)."]}}